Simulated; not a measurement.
{"material": "I-42m Zr₃GeO₈(001) on R-3 SbI₃(10-11)", "family": "junctions of semiconductors and insulators", "design": {"substrate": "SbI3", "film": "Zr3GeO8", "fit": 1}, "method": "One abrupt interface between two stoichiometric slabs in vacuum, at 0 K, with the film strained to the substrate. Indices are on the axes of each space group's standard setting. Each crystal was relaxed beforehand in r²SCAN+rVV10 in VASP. The learned potential PET-MAD ranked its faces and endings, and with D3 chose the arrangement, and but for magnetic metals and some other magnets set the film's thinning and inner displacements and each slab's far face, which DFT holds as they are. r²SCAN+rVV10 in our DFT code (PAW, 480 eV, dipole correction) relaxed up to 6 Å on each side of the interface, and the same atoms of each slab alone, for up to three pairs of endings. The values are those of the pair with the highest work of separation less the cost of its two cuts, which is the potential's less what the bare slabs gain in DFT. Band edges are those of the unstrained bulk crystals in HSE06, plus any spin–orbit shift from r²SCAN in VASP, lined up by the atoms' potentials in each slab's middle, and followed to the interface along any field there.", "check_against_measurements": {"summary": "The valence offsets were compared with published measurements on 103 pairs, whatever face was measured, and the conduction offsets on 40, many of them derived from measured gaps. They were 0.91 and 0.93 eV off (root mean square). Half of the valence offsets were within 0.38 eV, but 19 missed by over 1 eV, and the worst by 3.9 eV. Sorted afterwards, those with a face that is said to be made neutral by a partly filled plane, or with a warning of a field, did no better than predicting no change, and those with a gap of over 6 eV were about 1.2 eV off. The work and the dipole are unchecked. About a fifth of the library was added after this comparison: most of its magnets, ordered alloys and semimetals, every crystal of over 24 atoms, and those with Pr, Nd or a noble gas.", "properties": {"valence offset": {"bar": "missed, with a mean error in a change of 0.92 eV, against a bar of 0.35 and 1.76 for predicting no change", "least_change_taken_as_resolved": "0.95 eV"}, "conduction offset": {"bar": "missed, with a mean error in a change of 0.70 eV, against a bar of 0.35 and 1.42 for predicting no change", "least_change_taken_as_resolved": "0.95 eV"}}}, "known_limit": "Our DFT code often warns that a k-mesh, which is shifted off Γ, lacks the crystal's symmetry. For 107 bulk crystals with that warning, the HSE06 gaps were within 0.1 eV of VASP's. Its effect on the slabs is untested.", "warnings": ["Nothing tests how far the two crystals would react in time, or whether this interface could be grown. Other faces, endings or oxygen contents can give very different values."], "caution": "Some of these results are doubtful; see the notes after them.", "substrate": {"formula": "SbI3", "space_group": "R-3", "lattice_lengths_A": [7.431, 7.431, 20.74], "face": "(10-11)", "cells_in_the_ending": 1, "outer_planes_before_relaxing": "I, I at 1.0 Å, Sb at 1.5 Å, I at 2.1 Å", "on_the_relaxed_bare_face": "each element's outermost atom lies at a depth of 0.0 Å for I and 1.6 Å for Sb", "hse06_gap_eV": 2.19, "r2scan_rvv10_gap_without_spin_orbit_coupling_eV": 2.27, "spin_orbit_coupling_included": true, "bare_ionisation_energy_eV": 6.31, "bare_electron_affinity_eV": 4.12}, "film": {"formula": "Zr3GeO8", "space_group": "I-42m", "lattice_lengths_A": [5.009, 5.009, 10.454], "face": "(001)", "cells_in_the_ending": 1, "outer_planes_before_relaxing": "O₂, ZrGe at 0.9 Å, O₂ at 1.9 Å, O₂ at 2.6 Å", "on_the_relaxed_bare_face": "each element's outermost atom lies at a depth of 0.0 Å for O, 0.7 Å for Ge and 0.9 Å for Zr", "note": "The lattice lengths are the unstrained crystal's, and the bare levels the strained film's.", "hse06_gap_eV": 5.72, "r2scan_rvv10_gap_without_spin_orbit_coupling_eV": 4.58, "spin_orbit_coupling_included": true, "bare_ionisation_energy_eV": 8.78, "bare_electron_affinity_eV": 3.06}, "fit": "4 cells of Zr₃GeO₈(001) on 2 of SbI₃(10-11), with [1-10] along [1-210], in 107.6 Å² and 240 atoms; the film is strained by +4.9% and +2.2% in the plane and −1.9% along its normal", "values": {"valence_offset_eV": -2.74, "conduction_offset_eV": 0.79, "work_of_separation_J_per_m2": 0.41, "shortest_distance_across_A": 2.04, "interface_dipole_eV": -0.27, "alignment": "straddling (type I), with the lower conduction edge in SbI₃ and the higher valence edge in SbI₃"}, "standard_errors": {"valence_offset_eV": 0.06, "conduction_offset_eV": 0.06, "interface_dipole_eV": 0.06}, "definitions": {"valence_offset_eV": "The film's valence edge less the substrate's.", "conduction_offset_eV": "The film's conduction edge less the substrate's.", "work_of_separation_J_per_m2": "The energy to part the interface into two relaxed slabs, with the film still strained.", "shortest_distance_across_A": "The shortest distance between an atom of the substrate and one of the film.", "interface_dipole_eV": "How far joining raises the film's levels against the substrate's, from where a common vacuum level puts them.", "standard_errors": "Rough allowances for tied endings, a field in a slab, charge in r²SCAN's bands or a semimetal's gap on the k-mesh. They aren't statistical, and leave out the method's own error."}, "search": ["the learned potential PET-MAD, with D3's dispersion, relaxed 32 placings of 4 pairs of endings, and has a work of separation of 0.43 J/m² for this one", "SbI₃ ends, before relaxing and in one cell of its face, in I, I at 1.0 Å, Sb at 1.5 Å, I at 2.1 Å", "Zr₃GeO₈ ends, before relaxing and in one cell of its face, in O₂, ZrGe at 0.9 Å, O₂ at 1.9 Å, O₂ at 2.6 Å"], "other_endings": ["in the same DFT with SbI₃ ending in I, I at 2.0 Å, Sb at 2.5 Å, which ranks 0.10 J/m² behind: valence offset −2.82 eV, conduction offset +0.71 eV, dipole −0.35 eV and work of separation 0.31 J/m², with a bare ionisation energy of 6.32 eV for SbI₃ and O–Sb nearest across (its joined cell's furthest atom, of I, moved 2.81 Å; less sure, for a field in a slab and a rearranged joined cell)", "in the same DFT with Zr₃GeO₈ ending in O₂, Zr₂ at 1.0 Å, O₂ at 1.9 Å, O₂ at 2.6 Å, which ranks 0.23 J/m² behind: valence offset −2.54 eV, conduction offset +0.99 eV, dipole −0.09 eV and work of separation 0.40 J/m², with a bare ionisation energy of 8.76 eV for Zr₃GeO₈ and O–Sb nearest across (its joined cell's furthest atom, of I, moved 0.99 Å; less sure, for a field in a slab)"], "bonding": "shortest distance across 2.04 Å (O–Sb, the film's atom first); contacts within 1.17 times their covalent radii and 0.7 Å of both atoms' shortest: O–Sb 0.9 per nm² at 2.04 Å, Zr–I 2.8 per nm² at 3.00–3.44 Å", "structure": {"cell_A": [[7.431, 0.0, 0.0], [0.0, 14.477, 0.0], [0.0, 0.0, 51.84]], "symbols": "I I Sb I I Sb I I I I Sb I I Sb I I I I Sb I I Sb I I I I Sb I I Sb I I I I Sb I I Sb I I I I Sb I I Sb I I O O Zr Zr O O O O Zr Ge O O O O Zr Zr O O O O Zr Ge O O O O Zr Zr O O O O Zr Ge O O O O Zr Zr O O O O Zr Ge O O O O Zr Zr O O O O Zr Ge O O O O Zr Zr O O O O Zr Ge O O O O Zr Zr O O O O Zr Ge O O O O Zr Zr O O O O Zr Ge O O O O Zr Zr O O O O Zr Ge O O O O Zr Zr O O O O Zr Ge O O O O Zr Zr O O O O Zr Ge O O O O Zr Zr O O O O Zr Ge O O O O Zr Zr O O O O Zr Ge O O O O Zr Zr O O O O Zr Ge O O O O Zr Zr O O O O Zr Ge O O O O Zr Zr O O O O Zr Ge O O", "substrate_atoms": 48, "positions_from_the_learned_potential_A": [[2.48, 4.49, 6.61], [4.87, 1.2, 7.68], [3.45, 6.52, 8.2], [6.12, 5.07, 8.77], [1.2, 1.87, 9.8], [3.47, 0.24, 10.2], [2.49, 5.69, 10.69], [4.92, 2.46, 11.8], [6.23, 6.3, 12.81], [1.28, 3.09, 13.84], [3.72, 1.42, 14.34], [2.48, 6.95, 14.92], [4.95, 3.71, 15.83], [0.0, 2.0, 16.41], [2.44, 0.33, 16.91], [1.2, 4.37, 17.94], [6.25, 0.94, 18.93], [4.81, 4.82, 19.92], [0.13, 3.23, 20.52], [2.41, 1.58, 21.02], [1.3, 5.64, 21.97], [3.87, 4.15, 22.52], [6.09, 2.13, 22.87], [5.32, 6.32, 23.5], [6.2, 11.73, 6.61], [1.16, 8.44, 7.68], [7.17, 13.76, 8.2], [2.4, 12.3, 8.77], [4.91, 9.1, 9.8], [7.19, 7.47, 10.2], [6.21, 12.93, 10.69], [1.2, 9.7, 11.8], [2.51, 13.54, 12.81], [4.99, 10.33, 13.84], [-0.0, 8.66, 14.34], [6.19, 14.19, 14.92], [1.24, 10.95, 15.83], [3.72, 9.24, 16.41], [6.16, 7.57, 16.91], [4.92, 11.6, 17.94], [2.49, 8.2, 18.88], [1.31, 12.15, 20.04], [3.75, 10.6, 20.49], [6.25, 8.85, 20.86], [4.94, 12.74, 22.09], [0.01, 10.91, 22.95], [2.56, 9.39, 23.17], [1.04, 13.49, 23.81], [5.49, 10.15, 45.23], [2.01, 10.14, 45.23], [5.61, 8.34, 44.3], [5.61, 11.95, 44.3], [0.03, 11.57, 43.48], [0.03, 8.71, 43.48], [5.32, 10.14, 42.64], [2.17, 10.14, 42.64], [0.03, 10.14, 41.78], [3.75, 10.14, 41.77], [0.04, 8.06, 40.86], [0.02, 12.21, 40.86], [1.47, 10.15, 40.13], [6.03, 10.13, 40.13], [5.61, 11.95, 39.19], [5.61, 8.33, 39.18], [0.04, 7.91, 38.28], [0.03, 12.36, 38.27], [1.6, 10.14, 37.56], [5.9, 10.13, 37.56], [3.75, 10.14, 36.63], [0.04, 10.14, 36.66], [0.04, 11.66, 35.72], [0.02, 8.62, 35.72], [5.18, 10.15, 35.01], [2.32, 10.13, 35.01], [5.61, 8.33, 34.07], [5.61, 11.95, 34.05], [0.04, 11.53, 33.15], [0.03, 8.74, 33.15], [5.32, 10.14, 32.44], [2.18, 10.13, 32.44], [0.04, 10.14, 31.5], [3.75, 10.14, 31.54], [0.03, 8.04, 30.59], [0.11, 12.24, 30.59], [1.38, 10.1, 29.77], [5.98, 10.15, 29.75], [5.32, 11.91, 28.86], [5.37, 8.36, 28.94], [7.18, 7.68, 28.03], [7.26, 12.14, 27.94], [1.34, 9.64, 26.96], [5.59, 9.62, 27.01], [3.45, 9.8, 26.41], [7.17, 9.36, 26.13], [6.99, 10.62, 24.9], [7.26, 7.78, 25.38], [5.49, 2.91, 45.23], [2.01, 2.91, 45.23], [5.61, 1.1, 44.3], [5.61, 4.71, 44.3], [0.03, 4.33, 43.48], [0.03, 1.47, 43.48], [5.32, 2.9, 42.64], [2.17, 2.9, 42.64], [0.03, 2.9, 41.78], [3.75, 2.9, 41.77], [0.04, 0.83, 40.86], [0.02, 4.98, 40.86], [1.47, 2.91, 40.13], [6.03, 2.89, 40.13], [5.61, 4.71, 39.19], [5.61, 1.09, 39.18], [0.04, 0.68, 38.28], [0.03, 5.12, 38.27], [1.6, 2.9, 37.56], [5.9, 2.89, 37.56], [3.75, 2.9, 36.63], [0.04, 2.9, 36.66], [0.04, 4.42, 35.72], [0.02, 1.38, 35.72], [5.18, 2.91, 35.01], [2.32, 2.89, 35.01], [5.61, 1.09, 34.07], [5.61, 4.71, 34.05], [0.04, 4.3, 33.15], [0.03, 1.5, 33.15], [5.32, 2.9, 32.44], [2.18, 2.89, 32.44], [0.04, 2.9, 31.5], [3.75, 2.9, 31.54], [0.04, 0.81, 30.62], [0.16, 4.98, 30.65], [1.41, 2.85, 29.85], [5.97, 2.9, 29.86], [5.28, 4.64, 28.89], [5.4, 1.15, 29.02], [7.24, 0.53, 28.15], [7.23, 4.83, 28.13], [1.42, 2.51, 27.14], [5.6, 2.67, 27.22], [3.48, 2.59, 26.5], [7.21, 2.68, 26.35], [7.28, 4.21, 25.52], [7.11, 1.09, 25.62], [1.78, 13.76, 45.23], [5.72, 13.76, 45.23], [1.89, 11.96, 44.3], [1.89, 1.1, 44.3], [3.75, 0.72, 43.48], [3.75, 12.33, 43.48], [1.6, 13.76, 42.64], [5.89, 13.76, 42.64], [3.75, 13.76, 41.78], [0.03, 13.76, 41.77], [3.75, 11.68, 40.86], [3.74, 1.36, 40.86], [5.18, 13.77, 40.13], [2.32, 13.75, 40.13], [1.89, 1.09, 39.19], [1.89, 11.95, 39.18], [3.76, 11.53, 38.28], [3.75, 1.5, 38.27], [5.32, 13.76, 37.56], [2.18, 13.75, 37.56], [0.04, 13.76, 36.63], [3.75, 13.76, 36.66], [3.76, 0.8, 35.72], [3.74, 12.24, 35.72], [1.47, 13.77, 35.01], [6.03, 13.75, 35.01], [1.89, 11.95, 34.07], [1.89, 1.09, 34.05], [3.76, 0.68, 33.15], [3.75, 12.36, 33.15], [1.6, 13.76, 32.44], [5.9, 13.75, 32.44], [3.75, 13.76, 31.5], [0.04, 13.76, 31.54], [3.77, 11.66, 30.6], [3.82, 1.36, 30.64], [5.12, 13.71, 29.8], [2.27, 13.74, 29.83], [1.66, 1.05, 28.96], [1.68, 11.99, 28.93], [3.51, 11.31, 28.07], [3.56, 1.29, 28.14], [5.16, 13.43, 27.04], [1.92, 13.54, 27.19], [7.22, 13.76, 26.55], [3.5, 13.47, 26.2], [3.53, 0.68, 25.57], [3.47, 11.82, 25.55], [1.78, 6.53, 45.23], [5.72, 6.53, 45.23], [1.89, 4.72, 44.3], [1.89, 8.33, 44.3], [3.75, 7.95, 43.48], [3.75, 5.09, 43.48], [1.6, 6.52, 42.64], [5.89, 6.52, 42.64], [3.75, 6.52, 41.78], [0.03, 6.52, 41.77], [3.75, 4.45, 40.86], [3.74, 8.6, 40.86], [5.18, 6.53, 40.13], [2.32, 6.51, 40.13], [1.89, 8.33, 39.19], [1.89, 4.71, 39.18], [3.76, 4.3, 38.28], [3.75, 8.74, 38.27], [5.32, 6.52, 37.56], [2.18, 6.51, 37.56], [0.04, 6.52, 36.63], [3.75, 6.52, 36.66], [3.76, 8.04, 35.72], [3.74, 5.0, 35.72], [1.47, 6.53, 35.01], [6.03, 6.51, 35.01], [1.89, 4.71, 34.07], [1.89, 8.33, 34.05], [3.76, 7.91, 33.15], [3.75, 5.12, 33.15], [1.6, 6.52, 32.44], [5.9, 6.51, 32.44], [3.75, 6.52, 31.5], [0.04, 6.52, 31.54], [3.74, 4.42, 30.6], [3.89, 8.6, 30.65], [5.1, 6.47, 29.8], [2.26, 6.54, 29.8], [1.54, 8.26, 28.86], [1.69, 4.75, 28.98], [3.47, 4.05, 28.1], [3.48, 8.6, 28.12], [5.08, 6.0, 27.08], [1.87, 6.08, 27.13], [7.16, 6.05, 26.43], [3.47, 6.11, 26.21], [3.45, 7.79, 25.65], [3.4, 4.44, 25.47]], "relaxed_positions_A": [[2.48, 4.49, 6.61], [4.87, 1.2, 7.68], [3.45, 6.52, 8.2], [6.12, 5.07, 8.77], [1.2, 1.87, 9.8], [3.47, 0.24, 10.2], [2.49, 5.69, 10.69], [4.92, 2.46, 11.8], [6.23, 6.3, 12.81], [1.28, 3.09, 13.84], [3.72, 1.42, 14.34], [2.48, 6.95, 14.92], [4.95, 3.71, 15.83], [0.0, 2.0, 16.41], [2.44, 0.33, 16.91], [1.2, 4.37, 17.94], [6.26, 0.93, 18.96], [4.82, 4.87, 19.88], [0.14, 3.22, 20.47], [2.44, 1.6, 20.97], [1.3, 5.66, 21.94], [3.87, 4.15, 22.42], [6.05, 2.13, 22.87], [5.29, 6.31, 23.53], [6.2, 11.73, 6.61], [1.16, 8.44, 7.68], [7.17, 13.76, 8.2], [2.4, 12.3, 8.77], [4.91, 9.1, 9.8], [7.19, 7.47, 10.2], [6.21, 12.93, 10.69], [1.2, 9.7, 11.8], [2.51, 13.54, 12.81], [4.99, 10.33, 13.84], [0.0, 8.66, 14.34], [6.19, 14.19, 14.92], [1.24, 10.95, 15.83], [3.72, 9.24, 16.41], [6.16, 7.57, 16.91], [4.92, 11.6, 17.94], [2.51, 8.22, 18.92], [1.29, 12.17, 20.08], [3.75, 10.62, 20.48], [6.25, 8.88, 20.92], [4.94, 12.77, 22.15], [0.01, 10.96, 22.93], [2.53, 9.4, 23.2], [1.1, 13.52, 23.83], [5.51, 10.14, 45.22], [2.02, 10.14, 45.21], [5.62, 8.33, 44.28], [5.62, 11.94, 44.28], [0.05, 11.57, 43.46], [0.05, 8.7, 43.47], [5.34, 10.13, 42.62], [2.19, 10.13, 42.62], [0.05, 10.13, 41.76], [3.76, 10.13, 41.75], [0.06, 8.06, 40.85], [0.04, 12.21, 40.84], [1.48, 10.14, 40.11], [6.05, 10.12, 40.11], [5.63, 11.94, 39.17], [5.63, 8.32, 39.16], [0.06, 7.91, 38.26], [0.05, 12.35, 38.26], [1.62, 10.14, 37.55], [5.92, 10.12, 37.55], [3.77, 10.13, 36.61], [0.05, 10.13, 36.64], [0.06, 11.65, 35.7], [0.04, 8.61, 35.7], [5.2, 10.14, 34.99], [2.33, 10.12, 34.99], [5.63, 8.32, 34.05], [5.63, 11.94, 34.04], [0.06, 11.53, 33.13], [0.05, 8.73, 33.13], [5.33, 10.14, 32.42], [2.2, 10.12, 32.42], [0.05, 10.13, 31.48], [3.77, 10.13, 31.52], [0.06, 8.04, 30.6], [0.12, 12.23, 30.57], [1.39, 10.1, 29.77], [6.0, 10.14, 29.74], [5.33, 11.9, 28.84], [5.37, 8.36, 28.92], [7.19, 7.67, 28.05], [7.26, 12.13, 27.92], [1.33, 9.66, 26.98], [5.61, 9.63, 27.02], [3.44, 9.81, 26.39], [7.18, 9.41, 26.11], [6.99, 10.66, 24.89], [7.26, 7.81, 25.41], [5.51, 2.9, 45.22], [2.02, 2.9, 45.21], [5.62, 1.09, 44.28], [5.62, 4.71, 44.28], [0.05, 4.33, 43.46], [0.05, 1.46, 43.47], [5.34, 2.89, 42.62], [2.19, 2.9, 42.62], [0.05, 2.89, 41.76], [3.76, 2.89, 41.75], [0.06, 0.82, 40.85], [0.04, 4.97, 40.84], [1.48, 2.9, 40.11], [6.05, 2.89, 40.11], [5.63, 4.7, 39.17], [5.63, 1.08, 39.16], [0.06, 0.67, 38.26], [0.05, 5.11, 38.26], [1.62, 2.9, 37.55], [5.92, 2.88, 37.55], [3.77, 2.89, 36.61], [0.05, 2.89, 36.64], [0.06, 4.41, 35.7], [0.04, 1.37, 35.7], [5.2, 2.9, 34.99], [2.33, 2.89, 34.99], [5.63, 1.08, 34.05], [5.63, 4.7, 34.04], [0.06, 4.29, 33.13], [0.05, 1.49, 33.13], [5.33, 2.9, 32.42], [2.2, 2.88, 32.42], [0.05, 2.89, 31.48], [3.77, 2.89, 31.52], [0.07, 0.8, 30.61], [0.16, 4.98, 30.63], [1.43, 2.85, 29.84], [5.99, 2.89, 29.86], [5.29, 4.63, 28.88], [5.41, 1.14, 28.99], [7.25, 0.5, 28.14], [7.23, 4.84, 28.12], [1.42, 2.52, 27.15], [5.61, 2.67, 27.23], [3.49, 2.59, 26.48], [7.22, 2.68, 26.34], [7.28, 4.22, 25.52], [7.1, 1.08, 25.63], [1.8, 13.76, 45.22], [5.74, 13.76, 45.21], [1.91, 11.95, 44.28], [1.91, 1.09, 44.28], [3.77, 0.71, 43.46], [3.77, 12.32, 43.47], [1.62, 13.75, 42.62], [5.91, 13.75, 42.62], [3.77, 13.75, 41.76], [0.05, 13.75, 41.75], [3.77, 11.68, 40.85], [3.76, 1.35, 40.84], [5.2, 13.76, 40.11], [2.33, 13.74, 40.11], [1.91, 1.08, 39.17], [1.91, 11.94, 39.16], [3.77, 11.53, 38.26], [3.76, 1.49, 38.26], [5.33, 13.75, 37.55], [2.2, 13.74, 37.55], [0.05, 13.75, 36.61], [3.77, 13.75, 36.64], [3.78, 0.79, 35.7], [3.75, 12.23, 35.7], [1.48, 13.76, 34.99], [6.05, 13.74, 34.99], [1.91, 11.94, 34.05], [1.91, 1.08, 34.04], [3.77, 0.67, 33.13], [3.76, 12.35, 33.13], [1.62, 13.75, 32.42], [5.92, 13.74, 32.42], [3.77, 13.75, 31.48], [0.05, 13.75, 31.52], [3.81, 11.66, 30.6], [3.84, 1.35, 30.63], [5.13, 13.71, 29.79], [2.29, 13.73, 29.83], [1.67, 1.03, 28.93], [1.68, 11.99, 28.9], [3.51, 11.3, 28.08], [3.56, 1.3, 28.13], [5.15, 13.42, 27.03], [1.93, 13.55, 27.2], [7.22, 13.76, 26.51], [3.49, 13.47, 26.19], [3.53, 0.69, 25.57], [3.48, 11.81, 25.57], [1.8, 6.52, 45.22], [5.74, 6.52, 45.21], [1.91, 4.71, 44.28], [1.91, 8.33, 44.28], [3.77, 7.95, 43.46], [3.77, 5.08, 43.47], [1.62, 6.51, 42.62], [5.91, 6.51, 42.62], [3.77, 6.51, 41.76], [0.05, 6.51, 41.75], [3.77, 4.44, 40.85], [3.76, 8.59, 40.84], [5.2, 6.52, 40.11], [2.33, 6.51, 40.11], [1.91, 8.32, 39.17], [1.91, 4.7, 39.16], [3.77, 4.29, 38.26], [3.76, 8.73, 38.26], [5.33, 6.52, 37.55], [2.2, 6.5, 37.55], [0.05, 6.51, 36.61], [3.77, 6.51, 36.64], [3.78, 8.03, 35.7], [3.75, 4.99, 35.7], [1.48, 6.52, 34.99], [6.05, 6.51, 34.99], [1.91, 4.7, 34.05], [1.91, 8.32, 34.04], [3.77, 7.91, 33.13], [3.76, 5.11, 33.13], [1.62, 6.52, 32.42], [5.92, 6.5, 32.42], [3.77, 6.51, 31.48], [0.05, 6.51, 31.52], [3.77, 4.42, 30.6], [3.89, 8.59, 30.64], [5.12, 6.47, 29.8], [2.27, 6.52, 29.78], [1.55, 8.26, 28.85], [1.69, 4.74, 28.94], [3.49, 4.02, 28.12], [3.48, 8.61, 28.12], [5.08, 6.01, 27.1], [1.89, 6.08, 27.12], [7.16, 6.06, 26.41], [3.49, 6.11, 26.18], [3.46, 7.81, 25.67], [3.41, 4.42, 25.5]], "largest_force_eV_per_A": 0.018}, "notes_on_the_results": {"warnings": ["The slab of Zr₃GeO₈ carries a field, by which its levels are put 0.38 eV lower at the interface than in its middle. The values are less sure for that.", "In the slab of Zr₃GeO₈, the elements' potentials have shifted from the bulk's by amounts that differ by 0.45 eV, and their mean places its edges.", "The joined cell has rearranged, moving an atom of O in Zr₃GeO₈ by 1.2 Å, and another search could end elsewhere."]}, "run_times": ["structure search with the learned potential PET-MAD and D3 (240 atoms): 1,277 s on 16 vCPUs (AMD EPYC).", "r²SCAN+rVV10 potentials and edges of a bulk crystal in our DFT code, 2 runs (8 to 12 atoms): 7 to 9 s each on 16 vCPUs (AMD EPYC, Intel Xeon).", "HSE06 band edges of a bulk crystal in our DFT code, 2 runs (8 to 12 atoms): 13 to 41 s each on 16 vCPUs (AMD EPYC, Intel Xeon).", "r²SCAN+rVV10 relaxation of a slab in our DFT code, 7 runs (48 to 240 atoms): 74 to 2,088 s each on 16 vCPUs (AMD EPYC, Intel Xeon).", "r²SCAN+rVV10 single point of a slab in our DFT code, 6 runs (48 to 240 atoms): 61 to 736 s each on 16 vCPUs (Intel Xeon).", "r²SCAN+rVV10 single point of a slab in our DFT code (240 atoms): 236 s on 60 vCPUs (Intel Xeon)."]}